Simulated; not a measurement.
{"formula": "Zr3Nb2Ir3", "space_group": "P6_3/mcm", "property": "orbital make-up of the electronic states", "method": {"name": "r²SCAN, with Löwdin's projections of the states", "program": "our DFT code", "known_error": "In our tests on 61 crystals, our DFT code and VASP agreed within 0.05 eV on a centre and 1 point on a share nine times in ten, but another choice of orbitals often changes a share by 10 to 60% of itself, and typically moves a centre by 0.1 eV, or by 0.3 for an early metal's d and 0.7 for a metal's p."}, "notes": ["Our DFT code projects the states on free atoms' orbitals, made orthogonal by Löwdin's method, and our own script averages over energy, so counts and shares are approximate.", "A shell's centre is the mean energy of the middle 80% of its filled states, over all its element's atoms, and its marks are the means around their 10% and 90% points. Its count includes its share of the bonds, so a formally empty shell has one too.", "Energies are from the Fermi level, and states are counted down to −12 eV, or −17 for Zr 4d and Nb 4d. A shell may have gaps between its marks, so its centre is a mean and needn't be a level. Weight in a distant band can pull a mark far out, and the centre too.", "Densities of states are of both spins, and are converged to about 5%, except beside narrow peaks and in dips. Those at the Fermi level are averaged over about 0.1 eV, so beside a steep edge they take in its tail.", "The rest of the states lies in shells that aren't named, such as most elements' outer s, or in no orbital, as between the atoms. Most metals' empty p shells aren't projected on, so their neighbours' counts and shares take in part of that weight.", "These states are calculated without spin–orbit coupling, which would split Ir 5d."], "values": {"filled_shells": {"Zr 4d": {"electrons_per_atom": 3.0, "centre_eV": -2.24, "lower_mark_eV": -4.7, "upper_mark_eV": -0.4}, "Nb 4d": {"electrons_per_atom": 4.2, "centre_eV": -2.71, "lower_mark_eV": -5.1, "upper_mark_eV": -0.5}, "Ir 5d": {"electrons_per_atom": 7.9, "centre_eV": -3.38, "lower_mark_eV": -4.8, "upper_mark_eV": -1.6}}, "states_at_the_fermi_level_per_eV_per_atom": 0.85, "mean_states_per_eV_per_atom_in_ranges_from_the_fermi_level": {"−1.5 to 0 eV": 0.86, "−0.3 to 0 eV": 0.7, "0 to 0.3 eV": 0.76, "0 to 1.5 eV": 0.92}, "shares_at_the_fermi_level_percent": {"Zr 4d": 34, "Nb 4d": 29, "Ir 5d": 14, "the rest": 24}, "states_at_the_fermi_level_per_eV_per_atom_of_its_element": {"Zr 4d": 0.76, "Nb 4d": 0.98, "Ir 5d": 0.31}}, "structure": {"cell": {"a": 8.037, "c": 5.272}, "sites": [["Zr", "6g", 0.2465, 0, 0.25], ["Nb", "4d", "1/3", "2/3", 0], ["Ir", "6g", 0.5952, 0, 0.25]], "relaxed_in": "r²SCAN", "starting_structure": "a guess, made by putting other elements into another crystal's structure, and relaxing or resizing it with learned potentials"}, "ground_state": {"method": "r²SCAN", "program": "our DFT code", "energy_above_hull_meV_per_atom": 0, "magnetic_order": "none"}, "notes_on_the_results": {"notes": ["Within 1.5 eV of the Fermi level the density of states, per eV and atom and averaged over about 0.1 eV, is highest (1.25) at +1.25 eV. Within 1.5 eV of the Fermi level it is lowest (0.60) at +0.30 eV."]}, "run_times": {"this_property": ["Our DFT code, r²SCAN single point with density of states (16 atoms, 175 k-points, 1,300-point k-mesh for the density of states): 24 s on 16 vCPUs (AMD EPYC)."]}}